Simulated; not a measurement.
{"formula": "Fr2CaBr2Cl2", "space_group": "I4/mmm", "property": "orbital make-up of the electronic states", "method": {"name": "r²SCAN+rVV10, with Löwdin's projections of the states", "program": "our DFT code", "known_error": "In our tests on 61 crystals, our DFT code and VASP agreed within 0.05 eV on a centre and 1 point on a share nine times in ten, but another choice of orbitals often changes a share by 10 to 60% of itself, and typically moves a centre by 0.1 eV, or by 0.3 for an early metal's d and 0.7 for a metal's p."}, "notes": ["Our DFT code projects the states on free atoms' orbitals, made orthogonal by Löwdin's method, and our own script averages over energy, so counts and shares are approximate.", "A shell's centre is the mean energy of the middle 80% of its filled states, over all its element's atoms, and its marks are the means around their 10% and 90% points. Its count includes its share of the bonds, so a formally empty shell has one too.", "Energies are from the valence-band top, and states are counted down to −17 eV. A shell may have gaps between its marks, so its centre is a mean and needn't be a level. Weight in a distant band can pull a mark far out, and the centre too.", "The shares of the highest filled and the lowest empty state are means over any states that are degenerate with them. Those within 0.3 eV can differ, since a flatter band nearby can outweigh that state.", "The empty d shell of Ca is projected on for the shares, and not for the counts.", "The d shell of Ca is wide enough to take in part of the neighbours' states, so its weight in the filled states can be too high.", "These states are calculated without spin–orbit coupling, which would split Br 4p.", "The remaining notes are on the crystal's structure and ground state.", "Nearly all the compounds of Fr from which the hull is built are copies of like elements' compounds, so a missing competing phase is likelier than usual.", "The gap of a halide in r²SCAN+rVV10 is typically 25 to 35% too narrow, by our tests.", "With spin–orbit coupling a gap in r²SCAN+rVV10 is usually too narrow, so it needn't be nearer the real one than the gap without."], "caution": "Some of these results are doubtful; see the notes after them.", "values": {"filled_shells": {"Br 4p": {"electrons_per_atom": 5.8, "centre_eV": -0.38, "lower_mark_eV": -1.1, "upper_mark_eV": -0.1}, "Cl 3p": {"electrons_per_atom": 5.8, "centre_eV": -1.55, "lower_mark_eV": -2.4, "upper_mark_eV": -0.8}}, "shares_within_0.3_eV_of_the_valence_band_top_percent": {"Br 4p": 87, "Cl 3p": 9, "Ca 3d": 1, "the rest": 3}, "shares_within_0.3_eV_of_the_conduction_band_bottom_percent": {"Br 4p": 1, "Ca 3d": 1, "Cl 3p": 1, "the rest": 97}, "shares_of_the_highest_filled_state_percent": {"Br 4p": 88, "Cl 3p": 9, "Ca 3d": 1, "the rest": 2}, "shares_of_the_lowest_empty_state_percent": {"Ca 3d": 1, "the rest": 99}}, "structure": {"cell": {"a": 5.394, "c": 18.174}, "sites": [["Fr", "4e", 0, 0, 0.36], ["Ca", "2a", 0, 0, 0], ["Br", "4e", 0, 0, 0.1587], ["Cl", "4c", 0, 0.5, 0]], "relaxed_in": "r²SCAN+rVV10", "starting_structure": "a guess, made by putting other elements into another crystal's structure, with its cell estimated from like compounds, by learned potentials and a fit to DFT's volumes"}, "ground_state": {"method": "r²SCAN+rVV10", "program": "our DFT code", "energy_above_hull_meV_per_atom": 0, "magnetic_order": "none"}, "notes_on_the_results": {"notes": ["The rest of the states lies in shells that aren't named, such as most elements' outer s, or in no orbital, as between the atoms. At the conduction-band bottom it is so large that the named shells are a poor description. Most metals' empty p shells aren't projected on, so their neighbours' counts and shares take in part of that weight."]}, "run_times": {"this_property": ["Our DFT code, r²SCAN+rVV10 single point with density of states, 2 runs (7 atoms, 5×5×5 k-mesh, 11×11×11 k-mesh for the density of states): 15 to 18 s each on 16 vCPUs (Intel Xeon).", "Of these, the runs added for the analysis of the shells (methods run: r²SCAN+rVV10) used 4.8 vCPU-minutes.", "Of these, the runs added for the analysis of the band edges (methods run: r²SCAN+rVV10) used 4.0 vCPU-minutes.", "A calculation may also rest on runs that weren't added for it."]}}